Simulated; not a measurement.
{"film": "amorphous In₂O₃", "defect": "an added O₂ molecule", "method": "Plane-wave PAW DFT in our DFT code, at the one k-point (¼, ¼, ¼) and at the film's own fixed lattice. r²SCAN found the structures, with the middle of a smooth cutoff at 330 eV in the searches and then at 540 eV. HSE06, DD-PBE0 and HISS are single points at those structures, at 510 eV. DD-PBE0 has 1/ε∞ = 0.243 of exact exchange, by the film's calculated ε∞, and HISS is a double range-separated hybrid. An even number of electrons was relaxed without spin, and then tested for a lower magnetic state in r²SCAN, but not in the hybrids. \"HSE06, relaxed\" is no single point, but has each structure converged again in HSE06. At each charge DFT relaxed starting structures about the site. Where a first round of those gave a form of the wanted sort, with an even number of electrons, a learned potential proposed more. The lowest form of that sort was taken, which needn't be the lowest in the cell. Where hops were searched, it then settled, step by step, into any lower minimum that it reaches with its charge kept, either over less than 0.2 eV or, if that minimum is no hop away, by a way no higher than its lowest hop. The film wasn't annealed about it. The two added O stay bonded: as a molecule at 0, a superoxide at −1 and a peroxide at −2. Unlike other even forms, the molecule was relaxed with spin, as a triplet, and has to keep at least 1.4 of its spin of 2 on its own atoms. Two separate added O may lie lower, and so may the charge −4, as two oxide ions. The first starts lay within about 3.5 Å of the chosen O, and were followed wherever they relaxed to. No dispersion correction was added, which would lower a molecule's energy in the film. Its turning and rattling are treated as harmonic vibrations, which is crude in a wide void. A hop moves the defect by over 1.5 Å, or changes which anions are bonded to each other. It keeps its charge all the way, and in r²SCAN has a barrier back of at least 0.15 eV. Ways on which the charge leaves for a band weren't aimed at, and don't count. A hop may only cross the void that it's in, and leaving that can take several times as much, so the lowest doesn't show how mobile it is. It starts beside its cell's widest void, so the barriers to leaving that are probably higher than those between narrower places. Only the triplet's moves to other voids were aimed at, and at most sites only to those in which the molecule has at least 1.6 of its spin. That shuts out narrow voids, and any where it shares its spin with the film's O. A way counts if it keeps 1.4 at every minimum, though it may have less at a saddle. Splitting, or bonding to the film's O as a singlet, may be easier. A hop's barrier is r²SCAN's highest saddle over the start, with no zero-point energy or correction for images. Where it has several, those within 0.1 eV of that one were tested too, and some lower ones, as where its prefactor is large. Its rate adds the waiting time over any of them that lengthens the wait by a quarter or more in some method. An untested one may still be the slowest. A rate is along that one way, and counts no time in any minimum but the start. A hop's end may fall further. A single hop may be undone, so these aren't the activation energies of diffusion. Rates are from harmonic transition-state theory with quantum modes and no thermal expansion, times Skodje and Truhlar's tunnelling factor for a parabolic barrier. A prefactor is one saddle's rate divided by exp(−barrier/kT), so it includes the zero-point energy, which the barrier leaves out. Every method's rate has r²SCAN's prefactor, in which any other mode within 15 cm⁻¹ of zero counts as 15. A hop is a site's lowest of its sort in r²SCAN, even where the defect would sooner ionise. A site has no value where none of that sort was converged, and may have none where its search suggests a lower one, so those that have one needn't be typical. Nor has it one in a method in which the hop is shallow, with a filled level at its start or a counted saddle over the conduction edge or within 0.3 eV of it. Of a site's hops that end with the same sort of bonds among anions, only the lowest counts, and none does where a lower way was left unjoined. Two sites that lead to one form and hop count once. Each quantity is over the sites that have it in all the methods shown, if there are at least four, and a method that lacks over a fifth of its sites isn't shown. Any groups are by the metals about the defect's anion at the start.", "film's_making": "The film is modelled by 7 cubic, periodic and stoichiometric cells of 180 atoms, with no surface and no hydrogen of their own. A learned potential cooled each from a melt, at 30 K/ps from 1,900 to 700 K, at no pressure. Most compositions were cooled more slowly, but those like this one then tend to crystallise. 5 more of this film's cells were dropped for beginning to crystallise. r²SCAN relaxed the cells to zero pressure, though a cube keeps a shear stress of about 1 GPa, and aged them: it put a vacancy (neutral, and +2) or a proton at each O, or a hydride beside each metal atom, relaxed, undid that and relaxed again, and kept any form that was over 0.04 eV lower with no O–O or metal–metal bond. A wider search can still find lower ones. A sputtered or ALD film isn't made so, and its structure may differ.", "known_errors": {"hops": "At 14 sites of seven such defects in two compositions, r²SCAN's search was repeated with about twice the starts and paths. Two, of F and Cl in an O's place, found lower starts and hadn't ended. Of the others' 14 lowest barriers, eight stayed within 0.05 eV, and six fell, by 3 to 23%, so a lower hop is often missed. Converged again in cells four times as large, in r²SCAN at the lower cutoff, 13 barriers moved by 0.06 eV (root mean square; 4% of their mean), and one of them by about 20%. Another, which moves 26 atoms, didn't converge there. At the same structures, 94 r²SCAN barriers, none of them O₂'s, differed in VASP by 0.05 eV (root mean square; 4% of their mean), and the oxide ion's by 9%. Against the RPA at the same structures, 131 barriers of F, Cl, N₂ and the oxide ion differed by 8% in r²SCAN, 4% in HSE06, 5% in DD-PBE0 and 14% in HISS (root mean squares, over their mean of 1.3 eV). These defects' prefactors weren't tested, and nor was the harmonic approximation."}, "lab_check": {"hops": "We know of no measured barrier or rate that is surely this defect's, so these values are unchecked."}, "density_g/cm³": 6.77, "sites": "7 in 7 cells, each an O that was chosen beside its cell's widest void", "sites_at_which_a_hop_was_found,_by_charge": {"0": 4}, "the barrier of the lowest hop found at charge 0 (O₂ moves to another place), in eV": {"sites": 4, "mean": {"r²SCAN": 1.38, "HSE06": 1.45, "DD-PBE0": 1.45, "HISS": 1.53, "HSE06, relaxed": 1.42}, "standard_deviation": {"r²SCAN": 1.04, "HSE06": 1.14, "DD-PBE0": 1.14, "HISS": 1.25, "HSE06, relaxed": 1.09}, "least": {"r²SCAN": 0.29, "HSE06": 0.32, "DD-PBE0": 0.32, "HISS": 0.35, "HSE06, relaxed": 0.33}, "most": {"r²SCAN": 2.79, "HSE06": 3.02, "DD-PBE0": 3.02, "HISS": 3.28, "HSE06, relaxed": 2.94}, "note": "Those that have it needn't be typical. At 4 of them, in some method and with electrons at the conduction edge, the defect may sooner change its charge."}}